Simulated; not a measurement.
{"material": "amorphous Si₃₆Al₃₁La₂₅Ta₈ oxynitride with 18% N", "family": "silicate, aluminate and oxynitride glasses", "design": {"Al": 31, "Mg": 0, "Sr": 0, "La": 25, "Y": 0, "Sc": 0, "Ta": 8, "Ti": 0, "nitrogen": 18}, "nominal_atomic_percent": {"Si": 13.77, "Al": 11.86, "La": 9.56, "Ta": 3.06, "O": 50.64, "N": 11.12}, "method": "One small cell of this glass, which a learned potential quenched from the melt. r²SCAN in the DFT code relaxed the atoms without spin, in a cell whose volume the potential had set, and HSE06 was run on the result. A gap lies between a cell's highest filled and lowest empty levels at Γ, so tail and defect states count. The formation energy is from the elements' crystals and O₂ and N₂ molecules, with no correction. The quench is many orders of magnitude faster than any real melt's, and the glass has no hydrogen or pores, so a deposited film may be denser or lighter. This composition may crystallise, unmix or lose nitrogen when it is really melted.", "check_against_measurements": "None of these values has been checked against measurements.", "atoms_in_the_cell": {"Al": 9, "La": 7, "N": 9, "O": 40, "Si": 11, "Ta": 3}, "shows_crystalline_order": false, "formation_energy_ev_per_atom": -2.802, "r2scan_gap_ev": 3.221, "hse06_gap_ev": 4.116, "relaxation": {"converged": true, "steps": 11, "energy_change_ev": -0.194, "largest_force_left_ev_per_angstrom": 0.047}, "structure_from_the_learned_potential": {"cubic_cell_side_angstrom": 10.249, "positions_angstrom": {"Al": [[1.805, 3.351, 7.015], [6.905, 1.402, 9.984], [4.518, 0.717, 8.38], [3.665, 4.465, 4.41], [5.627, 0.256, 2.331], [1.124, 5.33, 9.037], [8.177, 6.26, 1.827], [9.513, 7.385, 4.359], [9.17, 0.113, 7.191]], "La": [[1.884, 8.677, 8.171], [5.915, 3.76, 1.851], [8.701, 6.782, 7.769], [5.275, 4.575, 8.136], [1.354, 9.65, 2.297], [0.057, 4.039, 3.04], [6.802, 9.657, 5.374]], "N": [[7.963, 3.902, 4.074], [0.013, 6.647, 5.808], [7.507, 4.596, 6.634], [8.034, 1.365, 6.423], [4.53, 9.155, 8.948], [5.021, 5.575, 5.195], [2.295, 0.696, 4.209], [8.602, 2.205, 10.012], [3.844, 5.337, 2.516]], "O": [[3.752, 6.748, 8.196], [4.601, 7.728, 3.728], [10.068, 0.19, 8.73], [6.463, 6.151, 2.502], [8.189, 8.929, 7.101], [6.22, 1.613, 1.385], [2.741, 3.109, 1.138], [8.282, 7.645, 0.799], [8.57, 4.56, 1.3], [0.014, 3.464, 6.674], [2.351, 8.721, 0.26], [4.56, 0.678, 6.594], [7.003, 4.28, 9.662], [1.824, 5.433, 0.441], [4.702, 7.532, 1.027], [1.82, 5.183, 7.243], [1.893, 1.64, 6.509], [0.268, 10.054, 6.081], [5.226, 0.562, 4.025], [5.692, 1.897, 8.854], [7.229, 9.924, 10.045], [10.083, 8.796, 3.547], [2.731, 7.146, 5.615], [10.196, 2.066, 4.484], [5.041, 8.13, 6.361], [0.908, 1.56, 0.493], [4.451, 4.611, 0.057], [9.407, 10.097, 1.047], [4.343, 2.962, 3.761], [3.064, 1.176, 9.292], [9.664, 4.742, 9.177], [0.624, 7.038, 8.743], [7.068, 9.454, 2.417], [4.202, 10.001, 1.477], [9.43, 6.194, 3.039], [1.886, 4.913, 4.596], [1.843, 3.409, 8.872], [7.726, 7.178, 4.922], [6.323, 6.868, 8.291], [3.485, 3.404, 6.058]], "Si": [[4.322, 7.134, 5.252], [7.961, 9.218, 1.052], [9.74, 0.982, 10.108], [0.984, 1.018, 5.272], [4.999, 7.74, 8.064], [1.512, 6.001, 5.825], [3.982, 8.86, 0.34], [3.159, 4.752, 1.02], [8.533, 3.916, 9.986], [4.855, 6.72, 2.424], [2.213, 2.308, 10.033]], "Ta": [[8.638, 3.059, 5.875], [7.028, 5.383, 4.97], [3.787, 1.567, 5.054]]}}, "structure_relaxed_by_dft": {"cubic_cell_side_angstrom": 10.249, "positions_angstrom": {"Al": [[1.819, 3.336, 7.021], [6.918, 1.43, 9.994], [4.565, 0.706, 8.37], [3.68, 4.445, 4.428], [5.607, 0.291, 2.334], [1.116, 5.32, 9.029], [8.169, 6.3, 1.829], [9.518, 7.395, 4.387], [9.146, 0.124, 7.209]], "La": [[1.869, 8.638, 8.138], [5.927, 3.792, 1.852], [8.665, 6.751, 7.737], [5.298, 4.522, 8.097], [1.374, 9.617, 2.296], [10.232, 4.063, 3.069], [6.79, 9.649, 5.377]], "N": [[7.949, 3.9, 4.114], [0.043, 6.66, 5.816], [7.498, 4.586, 6.641], [7.995, 1.342, 6.406], [4.582, 9.154, 8.952], [5.029, 5.55, 5.202], [2.251, 0.686, 4.154], [8.629, 2.222, 10.07], [3.851, 5.338, 2.502]], "O": [[3.663, 6.795, 8.178], [4.615, 7.728, 3.729], [10.044, 0.213, 8.741], [6.464, 6.179, 2.489], [8.173, 8.937, 7.118], [6.199, 1.647, 1.379], [2.739, 3.138, 1.124], [8.279, 7.695, 0.831], [8.559, 4.606, 1.301], [0.005, 3.357, 6.752], [2.374, 8.705, 0.236], [4.545, 0.666, 6.587], [6.998, 4.245, 9.677], [1.845, 5.469, 0.416], [4.697, 7.535, 1.022], [1.799, 5.156, 7.225], [1.951, 1.66, 6.413], [0.248, 10.084, 6.099], [5.196, 0.57, 4.029], [5.765, 1.879, 8.792], [7.255, 9.958, 10.059], [10.074, 8.806, 3.56], [2.742, 7.117, 5.57], [10.151, 2.078, 4.521], [5.037, 8.126, 6.358], [0.963, 1.517, 0.48], [4.462, 4.623, 0.034], [9.428, 10.117, 1.086], [4.329, 2.947, 3.759], [3.124, 1.226, 9.26], [9.652, 4.745, 9.184], [0.59, 7.025, 8.727], [7.066, 9.501, 2.435], [4.205, 10.002, 1.46], [9.409, 6.215, 3.054], [1.883, 4.858, 4.599], [1.83, 3.405, 8.878], [7.746, 7.167, 4.977], [6.271, 6.813, 8.271], [3.528, 3.393, 6.086]], "Si": [[4.341, 7.113, 5.251], [7.965, 9.259, 1.076], [9.765, 0.986, 10.136], [0.968, 1.01, 5.249], [4.965, 7.721, 8.061], [1.525, 5.978, 5.806], [3.992, 8.863, 0.326], [3.17, 4.773, 0.994], [8.537, 3.925, 10.003], [4.866, 6.732, 2.416], [2.242, 2.312, 10.029]], "Ta": [[8.654, 3.012, 5.893], [7.028, 5.373, 4.996], [3.759, 1.557, 5.057]]}}, "run_times": ["a learned potential's quench at 7 K/ps in LAMMPS, 4 melts to a run, 4 runs (398 to 402 atoms): 3,553 to 3,667 s each on 4 vCPUs (AMD EPYC).", "a learned potential's quench of 6 small cells in LAMMPS (79 atoms): 178 s on 4 vCPUs (AMD EPYC).", "r²SCAN relaxation, 6 runs (78 to 79 atoms): 45 to 236 s each on 16 vCPUs (Intel Xeon).", "r²SCAN single point, 6 runs (78 to 79 atoms): 8 to 18 s each on 16 vCPUs (Intel Xeon).", "HSE06 single point, 6 runs (78 to 79 atoms): 18 to 43 s each on 16 vCPUs (Intel Xeon)."]}